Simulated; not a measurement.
{"property": "binding of a point defect to a dislocation", "host": "Mo", "host_structure": "bcc", "dislocation": "1/2⟨111⟩ 71° mixed dislocation", "burgers_vector": "1/2⟨111⟩, 2.71 Å long", "line": "⟨111⟩", "glide_plane": "{110}", "defect": "Rh in place of Mo", "series": ["Substitutes for Mo, and its vacancy, at the 1/2⟨111⟩ 71° mixed dislocation in Mo, by defect", "Rh in place of Mo at the dislocations of Mo, by dislocation", "Substitutional Rh at the 1/2⟨111⟩ 71° mixed dislocation in bcc elements, by host"], "definition": "The defect's energy in the perfect crystal less that at its best place found at the core, each over the same cell without it, so that a positive value means attraction. The defect is defined by the atoms added and removed, and may take any shape.", "cell": "A periodic cell of 609 atoms, 8.1 Å long along the line, has two straight dislocations of opposite sign. Each lies 22 Å from the nearest other, and the cell was strained to cancel its mean normal stresses across the line, which leaves shear stresses of up to 0.6 GPa. One dislocation takes the defect.", "method": "Plane-wave PAW DFT in our DFT code, at 0 K, with no vibrations or spin–orbit coupling. Every run has a cutoff of 330 eV (the middle of its fade, and below the program's default for many elements) and Gaussian smearing of 0.25 eV. PBEsol relaxed the structures, at its own lattice. The values in r²SCAN and RPBE are single points on those, scaled to each one's own volume. Each supercell's energy follows our DFT code's search for lower electronic states, magnetic ones included. The reference is a perfect supercell of 216 atoms with the same length along the line. Forces are under 0.02 eV/Å, with the atoms over 11 Å across the line from the defect held, on a 1×1×2 k-mesh that is shifted by a quarter step. Half-shifted meshes of 2×2×8 and 3×3×8 in the two cells, run from the same moments with no new search, change PBEsol's binding by -0.06 eV, which is added to each method's value. They also decide between places within 0.08 eV.", "search": "At the core the learned potential PET-MAD made 33 relaxations, from unlike sites and from random leaps. DFT relaxed 5 structures: the lowest of those and some sites picked for their strain or bonding. The perfect crystal was searched likewise, with 1 in DFT.", "known_errors": "This kind of calculation narrowly missed its check against measurements. r²SCAN gave 9 of 13 bindings within a factor of 1.5 (median error 18%), while H in Al, N in Fe, O in Ta and Ag in Al were 36 to 70% too weak. Differences between like cases had 13 of 16 signs right, but a median error of 53%, where 50% was allowed. That covers only the hosts Al, Fe, Ni, Cu, Ag, Ta and W. In a test with embedded-atom potentials, this cell bound a vacancy 9% more strongly in W and 9% more strongly in Fe than a cell over twice as wide. In 5 DFT repeats, a line at least half as long again changed the binding by 0.015 eV (3%) on average. In 11 random cases, a search twice as wide and from another seed changed none by over 0.03 eV (3%). On nine bindings in Al, Cu, Mo and W, eight of them in smaller cells, r²SCAN in VASP differed by 0.012 eV (2%) on average, and by at most 0.035 eV (9%). On 27 in Al, Nb and Ta it differed by 0.029 eV (4%) on average, and most for Fe, whose moments differed too: by 0.12 eV (14%) in Ta, and by 0.23 eV in Nb, where our DFT code found no binding. In 58 tests of r²SCAN, PBEsol and RPBE on small cells, these settings gave forces within 0.5% of those at 600 eV with the default cores.", "binding_energy_eV": {"PBEsol": 0.92, "r²SCAN": 0.95, "RPBE": 0.85}, "agreement": "All find attraction. They span 0.10 eV, or 11% of their mean size.", "by_place": {"about": "PBEsol's binding at each unlike place that it relaxed, on the relaxations' mesh, plus the finer meshes' change of the best place's binding. So the other rows can be 0.1 eV off.", "columns": ["x from the core's middle (Å)", "y", "the clean site's volume (% over the crystal's)", "nearest atoms", "binding (eV)"], "rows": [[-1.2, -0.6, -3.4, "12 Mo at 2.48–3.03 Å", 0.92], [1.2, -0.6, -3.1, "12 Mo at 2.48–3.04 Å", 0.89], [-0.9, 1.8, 12.4, "10 Mo at 2.57–3.13 Å", 0.67], [0.0, -2.8, -4.9, "14 Mo at 2.62–3.07 Å", 0.23], [-18.5, 0.2, 0.0, "14 Mo at 2.74–3.09 Å", 0.01, "between the dislocations"]]}, "structures_in_PBEsol": {"about": "Of the main states. Atoms are given in Å from the guest, with z along the line, and at the core y normal to {110}. The crystal's nearest neighbours are 2.71 Å apart. A Löwdin charge depends on its basis, and suits only a comparison of the two places.", "clean_core": {"atoms_unlike_the_crystal's_by_common_neighbour_analysis_in_2.71_ang_of_line": {"other": 4}}, "at_the_core": {"ang_from_the_core's_middle": 1.3, "side": "the extra half-plane's (compressed)", "clean_site's_Voronoi_volume_percent_over_the_crystal's": -3.4, "nearest_atoms": "12 Mo at 2.48–3.03 Å", "ang_off_its_site": 0.09, "host_atoms_that_moved_over_0.3_bonds": 0, "Lowdin_charge_e": 0.17, "moment_added_to_the_cell_muB": 0.0, "atoms": ["Rh 0.00 0.00 0.00", "Mo 2.31 0.14 0.87", "Mo -2.33 0.26 -0.85", "Mo -1.25 -2.12 0.96", "Mo 1.20 -2.19 -0.93", "Mo 0.02 0.05 -2.71", "Mo 0.04 0.10 2.71", "Mo -0.22 2.45 1.27", "Mo -0.28 2.39 -1.44", "Mo 2.28 0.10 -1.80", "Mo -2.27 0.23 1.85", "Mo -1.23 -2.10 -1.74", "Mo 1.19 -2.15 1.77", "Mo 2.85 2.48 -0.28", "Mo -3.09 2.55 0.22"]}, "in_the_perfect_crystal": {"nearest_atoms": "14 Mo at 2.74–3.09 Å", "ang_off_its_site": 0.0, "host_atoms_that_moved_over_0.3_bonds": 0, "Lowdin_charge_e": 0.17, "moment_added_to_the_cell_muB": 0.0, "atoms": ["Rh 0.00 0.00 0.00", "Mo 0.00 0.00 2.74", "Mo 0.00 0.00 -2.74", "Mo 2.59 0.00 0.91", "Mo -2.59 0.00 -0.91", "Mo 1.30 2.24 -0.91", "Mo -1.30 -2.24 0.91", "Mo -1.30 2.24 0.91", "Mo 1.30 -2.24 -0.92", "Mo 1.26 2.18 1.78", "Mo -1.26 2.18 -1.78", "Mo 1.26 -2.18 1.78", "Mo -1.26 -2.18 -1.78", "Mo -2.52 0.00 1.78", "Mo 2.52 0.00 -1.79"]}}, "run_times": ["PBEsol relaxation of the host alone in the dipole's cell, with a search for lower electronic states, in our DFT code (609 atoms): 175 s on one H200.", "a search of a defect's sites and shapes, with the learned potential PET-MAD, 2 runs (216 to 609 atoms): 69 to 70 s each on 16 vCPUs (AMD EPYC).", "PBEsol relaxation of the defect in the dipole's cell, with a search for lower electronic states, in our DFT code, 5 runs (609 atoms): 171 to 194 s each on one H100.", "PBEsol single point of the host alone in the dipole's cell, on a finer mesh, in our DFT code (609 atoms): 94 s on one H100.", "PBEsol single point of the defect in the dipole's cell, on a finer mesh, in our DFT code, 2 runs (609 atoms): 147 to 167 s each on one H100.", "r²SCAN single point of the defect in the dipole's cell, with a search for lower electronic states, in our DFT code (609 atoms): 265 s on one H100.", "r²SCAN single point of the host alone in the dipole's cell, with a search for lower electronic states, in our DFT code (609 atoms): 256 s on one H100.", "RPBE single point of the defect in the dipole's cell, with a search for lower electronic states, in our DFT code (609 atoms): 155 s on one H100.", "RPBE single point of the host alone in the dipole's cell, with a search for lower electronic states, in our DFT code (609 atoms): 140 s on one H200.", "PBEsol relaxation of the host alone in the perfect supercell, with a search for lower electronic states, in our DFT code (216 atoms): 694 s on 16 vCPUs (AMD EPYC).", "PBEsol relaxation of the defect in the perfect supercell, with a search for lower electronic states, in our DFT code (216 atoms): 1,252 s on 16 vCPUs (AMD EPYC).", "PBEsol single point of the host alone in the perfect supercell, on a finer mesh, in our DFT code (216 atoms): 24 s on one H100.", "PBEsol single point of the defect in the perfect supercell, on a finer mesh, in our DFT code (216 atoms): 26 s on one H100.", "r²SCAN single point of the defect in the perfect supercell, with a search for lower electronic states, in our DFT code (216 atoms): 2,314 s on 16 vCPUs (AMD EPYC).", "r²SCAN single point of the host alone in the perfect supercell, with a search for lower electronic states, in our DFT code (216 atoms): 1,395 s on 16 vCPUs (AMD EPYC).", "RPBE single point of the defect in the perfect supercell, with a search for lower electronic states, in our DFT code (216 atoms): 1,198 s on 16 vCPUs (AMD EPYC).", "RPBE single point of the host alone in the perfect supercell, with a search for lower electronic states, in our DFT code (216 atoms): 748 s on 16 vCPUs (AMD EPYC)."]}